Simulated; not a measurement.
{"series": "The size of W on a site of Ge in crystals with a gap, at the charge 0", "what_changes": "the host", "about": "These values are gathered from the members' own records, and the series may have further members that aren't given here. A pair of members is compared in the methods that have both. The methods disagree on it if two put it in opposite orders, each by more than any stated margin, and it's otherwise too close to tell if one is within that margin. Signs are counted likewise. A percentage is null where the mean size is within the margin. Agreement between methods doesn't show that they're right.", "quantities": [{"quantity": "the relaxation volume, in Å³", "methods_and_checks": ["Plane-wave PAW DFT, from supercells' stresses, with each method on its own lattice. Against measurements, and as a share of their mean size, HSE06 missed the volumes of 12 dopants in Si, Ge, GaAs and diamond by 20% on average, the pressure shifts of 16 levels in Si, Ge, GaAs and InP by 19%, and the traceless dipoles of 6 defects in Si and diamond by 26%, with every clear sign right. Most of those levels' shifts are largely the band's own. No other host was checked, and so no oxide or nitride."], "members": [{"member": "germanium", "note": "This volume may depend on the supercell."}, {"member": "rutile GeO2", "HSE06": 7.1, "DD-r²SCAN": 7.3, "r²SCAN": 7.4}]}]}